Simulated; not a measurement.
{"property": "how strain changes a point defect's energies", "host": "zinc-blende BAs", "formula": "BAs", "defect": "Co on a site of B", "symbol": "Co_B", "method": "Plane-wave PAW DFT, in a supercell of 256 sites with one k-point away from Γ, Gaussian smearing of 0.01 eV and no symmetry, at 0 K and without vibrations, dispersion or spin–orbit coupling. Each charge starts from its own lowest site, structure and spin, which a search of many sites, rebonded shapes and random moves had found in r²SCAN and HSE06, without strain. HSE06 relaxed the atoms to 0.005 eV/Å without strain, and to 0.01 at each strain of the series. DD-r²SCAN and r²SCAN each moved the atoms again, without strain. Each method has its own lattice and elastic constants, and its cutoff's middle is 390 eV in HSE06, 570 eV in DD-r²SCAN and 570 eV in r²SCAN. DD-r²SCAN is a dielectric-dependent global hybrid on r²SCAN, whose 10.7% of exact exchange is the inverse of r²SCAN's optical permittivity. G₀W₀ gives only the slope of the host's gap, on r²SCAN's orbitals and lattice and among 6×6×6 k-points. Each relaxed cell was searched for lower electronic states, with an open shell's net spin held. A strained one starts from the unstrained structure and magnetic order, so another form may come lower under strain. Dipoles come from the stress less the perfect supercell's, averaged over the defect's own symmetry. Charged formation energies have Kumagai and Oba's correction, with r²SCAN's static permittivity and its slope in the strain. Their dipoles take the band edge's own slope, in place of the program's estimated offset.", "known_error": "Against measurements, and as a share of their mean size, HSE06 missed the volumes of 12 dopants in Si, Ge, GaAs and diamond by 20% on average, the pressure shifts of 16 levels in Si, Ge, GaAs and InP by 19%, and the traceless dipoles of 6 defects in Si and diamond by 26%, with every clear sign right. Most of those levels' shifts are largely the band's own. No other host was checked, and so no oxide or nitride.", "definitions": "Strain and stress are positive in tension. The conventional cell's a lies along x and its b in the plane of x and y, and tensors are listed as xx, yy, zz, yz, xz and xy. The elastic dipole is minus the formation energy's slope in the strain, with the atoms' chemical potentials fixed. The relaxation volume is that energy's slope in the pressure, where 1 Å³ is 6.24 meV/GPa. It's the crystal's change of volume at a fixed number of sites. An atom's listed neighbours are only its nearest, and may leave out bonds that are over about a tenth longer. A charged defect's values depend on where its electrons go, and have the Fermi level tied to the valence band's top unless they name the conduction band. Where a strain splits either edge, dipoles and slopes take its mean, while the series takes the highest valence state and the lowest conduction one. Under biaxial strain the crystal is a film on the named plane with a free face, and under uniaxial stress a bar along the named direction with free sides, both by linear elasticity. Slopes are for the printed orientation under each equivalent plane or direction. The series takes at each sign the one that lowers the energy most, as if the defect could turn. Each charge is oriented and turned by itself, so the difference of two charges' printed slopes needn't be a level's.", "notes": ["At a uniaxial strain of -1% in HSE06, the charge 0 may have changed its form, as its energy is 24 meV lower than the stresses account for."], "host_crystal": {"space_group": "F-43m", "a_b_c_Å": {"HSE06": [4.771, 4.771, 4.771], "DD-r²SCAN": [4.773, 4.773, 4.773], "r²SCAN": [4.784, 4.784, 4.784]}, "volume_per_atom_Å3": {"HSE06": 13.58, "DD-r²SCAN": 13.59, "r²SCAN": 13.69}, "bulk_modulus_GPa": {"HSE06": 146, "DD-r²SCAN": 145, "r²SCAN": 141}, "elastic_constants_in_HSE06_GPa": {"C11": 296, "C12": 71, "C44": 160}, "band_gap_eV": {"HSE06": 1.82, "DD-r²SCAN": 1.87, "r²SCAN": 1.38}, "gap_under_pressure_meV_per_GPa": {"HSE06": -6.7, "DD-r²SCAN": -6.5, "r²SCAN": -7.1, "G₀W₀": -5.5}, "dipole_to_add_per_unit_charge_for_the_conduction_band_in_HSE06_eV": [-1.0, -1.0, -1.0, 0.0, 0.0, 0.0]}, "states": [{"charge": 0, "net_spin_μB": 2, "structure_in_HSE06": {"point_group_within_0.04_Å": "-42m", "in_words": "One Co has 4 As at 2.25 Å, and lies on a site of B, which in the perfect crystal has 4 neighbours at a mean 2.07 Å. The largest moments, in μB, are 1.95 on Co.", "nearest_atoms_Å": ["Co 0.00 0.00 0.00", "As 1.32 1.32 1.25", "As 1.32 -1.31 -1.25", "As -1.31 1.32 -1.25", "As -1.32 -1.32 1.25"]}, "Bader_charges_and_volumes_in_HSE06": "Co +0.35 e and 13.0 Å³; the perfect host's As -0.20 e and 18.5 Å³; the perfect host's B +0.20 e and 8.7 Å³", "elastic_dipole_eV": {"HSE06": [13.7, 13.7, 4.9, 0.0, 0.0, 0.0], "DD-r²SCAN": [13.1, 13.1, 4.2, 0.0, 0.0, 0.0], "r²SCAN": [12.0, 12.0, 3.4, 0.0, 0.0, 0.0]}, "relaxation_volume_Å3": {"HSE06": 11.9, "DD-r²SCAN": 11.2, "r²SCAN": 10.4}, "slopes_of_the_formation_energy": {"meV_per_%_of_biaxial_strain": {"(0 0 1)": {"HSE06": -251, "DD-r²SCAN": -243, "r²SCAN": -224}, "(0 1 0), (1 0 0)": {"HSE06": -121, "DD-r²SCAN": -113, "r²SCAN": -99}}, "meV_per_%_of_strain_under_uniaxial_stress": {"[1 1 0], [1 -1 0]": {"HSE06": -123, "DD-r²SCAN": -120, "r²SCAN": -110}, "[1 0 -1], [0 1 1], [0 1 -1], [1 0 1]": {"HSE06": -59, "DD-r²SCAN": -56, "r²SCAN": -48}}}}, {"charge": -1, "net_spin_μB": 3, "structure_in_HSE06": {"point_group_within_0.04_Å": "-43m", "in_words": "One Co has 4 As at 2.25 Å, and lies on a site of B, which in the perfect crystal has 4 neighbours at a mean 2.07 Å. The largest moments, in μB, are 2.25 on Co.", "nearest_atoms_Å": ["Co 0.00 0.00 0.00", "As 1.30 1.30 1.30", "As 1.30 -1.30 -1.30", "As -1.30 1.30 -1.30", "As -1.30 -1.30 1.30"]}, "Bader_charges_and_volumes_in_HSE06": "Co +0.41 e and 12.9 Å³", "elastic_dipole_eV": {"HSE06": [11.8, 11.8, 11.8, 0.0, 0.0, 0.0], "DD-r²SCAN": [11.2, 11.2, 11.2, 0.0, 0.0, 0.0], "r²SCAN": [10.0, 10.0, 10.0, 0.0, 0.0, 0.0]}, "relaxation_volume_Å3": {"HSE06": 13.0, "DD-r²SCAN": 12.4, "r²SCAN": 11.5}, "relaxation_volume_with_the_Fermi_level_at_the_conduction_band_Å3": {"HSE06": 14.0, "DD-r²SCAN": 13.4, "r²SCAN": 12.6}, "slopes_of_the_formation_energy": {"meV_per_%_of_biaxial_strain": {"(0 0 1), (0 1 0), (1 0 0)": {"HSE06": -179, "DD-r²SCAN": -172, "r²SCAN": -155}}, "meV_per_%_of_strain_under_uniaxial_stress": {"[1 1 0], [1 -1 0], [1 0 -1], [0 1 1], [0 1 -1], [1 0 1]": {"HSE06": -88, "DD-r²SCAN": -85, "r²SCAN": -76}}}}], "levels": [{"transition": "(0/-1)", "above_the_valence_band_eV": {"HSE06": 0.34, "DD-r²SCAN": 0.41, "r²SCAN": 0.35}, "growth_of_its_distance_from_the_valence_band_meV_per_GPa": {"HSE06": 7, "DD-r²SCAN": 7, "r²SCAN": 7}, "growth_of_its_distance_from_the_conduction_band_meV_per_GPa": {"HSE06": -14, "DD-r²SCAN": -14, "r²SCAN": -14}}], "agreement_of_the_methods": "Each of the defect's volumes and slopes has 3 methods. Of the 11 that aren't close to zero, they agree on every sign, and their range is a median 12% of the largest size. They agree on the order of the charges' volumes.", "series_in_HSE06": {"hydrostatic_pressure": {"volume_change_%": [-1.5, 0.0, 1.5], "pressure_GPa": [2.26, 0.0, -2.11], "band_gap_eV": [1.804, 1.819, 1.834], "charge_0": {"change_in_formation_energy_meV": [163, 0, -160], "mean_distance_from_Co_to_its_4_nearest_As_Å": [2.234, 2.245, 2.257]}, "charge_-1": {"change_in_formation_energy_meV": [178, 0, -175], "mean_distance_from_Co_to_its_4_nearest_As_Å": [2.237, 2.247, 2.258]}, "(0/-1)_above_the_valence_band_eV": [0.357, 0.342, 0.327]}, "biaxial_strain_on_(0 0 1)_unless_another_is_named": {"strain_%": [-2.0, -1.0, 0.0, 1.0, 2.0], "stress_GPa": [-7.17, -3.45, 0.0, 3.2, 6.18], "volume_change_per_unit_strain": 1.52, "band_gap_eV": [1.547, 1.685, 1.819, 1.603, 1.396], "rise_of_the_valence_top_beyond_its_mean_slope_meV": [111, 53, 0, 99, 195], "what_spin–orbit_coupling_would_add_to_that_rise_meV": [-2, -1, 0, -33, -47], "charge_0": {"plane": ["(0 1 0)", "(0 1 0)", null, "(0 0 1)", "(0 0 1)"], "change_in_formation_energy_meV": [212, 114, 0, -251, -500], "mean_distance_from_Co_to_its_4_nearest_As_Å": [2.221, 2.233, 2.245, 2.257, 2.268]}, "charge_-1": {"change_in_formation_energy_meV": [237, 124, 0, -281, -562], "mean_distance_from_Co_to_its_4_nearest_As_Å": [2.225, 2.236, 2.247, 2.258, 2.27]}, "(0/-1)_above_the_valence_band_eV": [0.366, 0.352, 0.342, 0.311, 0.28]}, "uniaxial_stress_along_[1 1 0]_unless_another_is_named": {"strain_%": [-1.0, 0.0, 1.0], "stress_GPa": [-3.36, 0.0, 3.17], "volume_change_per_unit_strain": 0.75, "band_gap_eV": [1.709, 1.819, 1.705], "rise_of_the_valence_top_beyond_its_mean_slope_meV": [70, 0, 48], "what_spin–orbit_coupling_would_add_to_that_rise_meV": [-26, 0, -14], "charge_0": {"direction": ["[1 0 -1]", null, "[1 1 0]"], "change_in_formation_energy_meV": [7, 0, -123], "mean_distance_from_Co_to_its_4_nearest_As_Å": [2.241, 2.245, 2.251]}, "charge_-1": {"change_in_formation_energy_meV": [16, 0, -138], "mean_distance_from_Co_to_its_4_nearest_As_Å": [2.242, 2.247, 2.253]}, "(0/-1)_above_the_valence_band_eV": [0.351, 0.342, 0.328]}}, "run_times": ["HSE06 relaxation and search for lower states of the perfect supercell, in the DFT code (256 atoms): 41 s on one H200.", "HSE06 relaxation and search for lower states, in the DFT code, 3 runs (256 atoms): 57 to 107 s each on one H100.", "HSE06 relaxations and searches for lower states under strain of the perfect supercell, in the DFT code, 3 runs (256 atoms): 79 to 138 s each on one H200.", "HSE06 relaxations and searches for lower states under strain of the perfect supercell, in the DFT code, 2 runs (256 atoms): 84 to 144 s each on one H100.", "HSE06 relaxations and searches for lower states under strain, in the DFT code, 2 runs (256 atoms): 353 to 450 s each on one H100.", "DD-r²SCAN relaxation and search for lower states of the perfect supercell, in the DFT code (256 atoms): 87 s on one H200.", "DD-r²SCAN relaxation and search for lower states, in the DFT code, 2 runs (256 atoms): 105 to 111 s each on one H100.", "r²SCAN relaxation and search for lower states of the perfect supercell, in the DFT code (256 atoms): 246 s on 32 vCPUs (AMD EPYC).", "r²SCAN relaxation and search for lower states, in the DFT code, 2 runs (256 atoms): 280 to 283 s each on 32 vCPUs (AMD EPYC)."]}